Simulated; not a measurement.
{"formula": "Ga2AlSb3", "space_group": "I-4m2", "property": "Raman spectrum", "method": {"name": "harmonic modes at Γ, from force constants by displacements in r²SCAN+rVV10, and Born charges and Raman tensors by perturbation theory in r²SCAN, with Placzek's formula for a powder's areas at 532 nm and 300 K, off resonance", "program": "The DFT code, with our own scripts for the modes, their symmetries and their areas", "known_error": "In our tests on 40 insulators, half of 110 measured Raman lines were met within 1.4%, and nine in ten within 7%; the line of largest area was the one that is measured strongest in 8 of 10 crystals (whose spectra we took from memory), and no efficiency was set against a measured one."}, "notes": ["Strongest means of largest area. Widths aren't calculated, and a narrow line may stand taller.", "Only a few kinds of bond are examined in naming a mode's motion, so it may also stretch others.", "Stability away from Γ wasn't calculated.", "The values leave out spin–orbit coupling.", "The remaining notes are on the crystal's structure and ground state.", "Without spin–orbit coupling, a narrow gap in r²SCAN+rVV10 of a compound of Sb, Te, Hg or Tl can be too wide as well as too narrow.", "With spin–orbit coupling a gap in r²SCAN+rVV10 is usually too narrow, so it needn't be nearer the real one than the gap without."], "caution": "Some of these results are doubtful; see the notes after them.", "values": {"lines_allowed_by_symmetry": 10, "strongest_line_cm-1": 218, "strongest_line_percent_of_area": 40, "strongest_line_efficiency_1e-9_per_cm_per_sr": 6400, "total_efficiency_1e-9_per_cm_per_sr": 16000, "lines": [{"frequency_cm-1": 57, "symmetry": "E", "area_percent_of_strongest": 7, "kinetic_energy_and_motion": "Sb 59%, Ga 41%"}, {"frequency_cm-1": 62, "symmetry": "E", "area_percent_of_strongest": 10, "kinetic_energy_and_motion": "Sb 76%"}, {"frequency_cm-1": 129, "symmetry": "A1", "area_percent_of_strongest": 6, "kinetic_energy_and_motion": "Sb 78%, Ga 22%"}, {"frequency_cm-1": 138, "symmetry": "B2", "area_percent_of_strongest": "<1", "kinetic_energy_and_motion": "Sb 90%"}, {"frequency_cm-1": 207, "symmetry": "E", "area_percent_of_strongest": 23, "kinetic_energy_and_motion": "Ga 59%, Sb 41%; stretches Ga–Sb"}, {"frequency_cm-1": 218, "symmetry": "E", "area_percent_of_strongest": 100, "kinetic_energy_and_motion": "Ga 61%, Sb 38%; stretches Ga–Sb"}, {"frequency_cm-1": 221, "symmetry": "A1", "area_percent_of_strongest": 1, "kinetic_energy_and_motion": "Ga 78%, Sb 22%; stretches Ga–Sb"}, {"frequency_cm-1": 224, "symmetry": "B2", "area_percent_of_strongest": 40, "kinetic_energy_and_motion": "Ga 67%, Sb 33%; stretches Ga–Sb"}, {"frequency_cm-1": 311, "symmetry": "E", "area_percent_of_strongest": 46, "kinetic_energy_and_motion": "Al 81%, Sb 18%; stretches Al–Sb"}, {"frequency_cm-1": 336, "symmetry": "B2", "area_percent_of_strongest": 14, "kinetic_energy_and_motion": "Al 91%; stretches Al–Sb"}], "optical_modes_by_where_symmetry_allows_them": {"Raman": "2A1", "Raman and infrared": "3B2 + 5E"}, "mean_electronic_permittivity": 13.15}, "structure": {"cell": {"a": 4.329, "c": 18.37}, "sites": [["Ga", "4e", 0, 0, 0.3328], ["Al", "2a", 0, 0, 0], ["Sb", "2c", 0, 0.5, 0.25], ["Sb", "4f", 0, 0.5, 0.584]], "relaxed_in": "r²SCAN+rVV10", "starting_structure": "a guess, made by putting other elements into another crystal's structure, and relaxing or resizing it with learned potentials"}, "ground_state": {"method": "r²SCAN+rVV10", "program": "dft", "energy_above_hull_meV_per_atom": 3, "magnetic_order": "none"}, "notes_on_the_results": {"notes": ["With a least direct gap of only 0.84 eV in r²SCAN+rVV10, the Raman strengths are rough, and in our test a gap of 1.2 eV gave ZnO the wrong strongest line. They grow fast as a gap narrows, so any error in the gap shows in them, and a laser of 2.33 eV that is near the real gap, or above it, gives other strengths, by resonance.", "Polar modes are given at their transverse frequencies, with only the Raman area that is scattered within about 15 cm⁻¹ of those. Their longitudinal and oblique waves scatter at other frequencies, up to 341 cm⁻¹, and are left out of the lines, the total and the shares."]}, "run_times": {"this_property": ["r²SCAN+rVV10 finite-difference Γ-point phonons with their ground state (6 atoms, 147 k-points): 28 s on 16 vCPUs (AMD EPYC).", "r²SCAN DFPT permittivity and Born charges with their ground state (6 atoms, 147 k-points, 1,176-point k-mesh for the density and further k-points of its own for the field's response): 60 s on 16 vCPUs (AMD EPYC).", "r²SCAN DFPT Raman tensors and χ⁽²⁾ with their ground state (6 atoms, 64 k-points, 512-point k-mesh for the density and further k-points of its own for the field's response): 9.2 min on 16 vCPUs (AMD EPYC).", "Together these used 2.8 vCPU-hours."]}}